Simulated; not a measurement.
{"formula": "K2NaSbSe4", "space_group": "I-42m", "property": "effective masses", "method": {"name": "r²SCAN+rVV10 without spin–orbit coupling or phonons, as the bare bands' conductivity masses, averaged over each edge's carriers at 300 K", "program": "The DFT code and BoltzTraP2 26.3.1", "known_error": "In our tests against HSE06 with spin–orbit coupling, r²SCAN's mean masses were 8% off for the electrons of 12 semiconductors and 13% off for the holes of nine, which were mostly too light."}, "notes": ["A carrier's mass is the harmonic mean over directions.", "The distance to the next band is the least at one k-point, among the states within 0.1 eV of the edge.", "Spin–orbit coupling on its heavy atoms can change the masses markedly.", "Spin–orbit coupling splits a degenerate valence top, and can make the holes' density-of-states mass lighter.", "Coordinates of k are in the reciprocal axes of the conventional cell.", "The remaining notes are on the crystal's structure and ground state.", "The gap in r²SCAN+rVV10 is typically 20 to 30% too narrow, by our tests."], "values": {"electron_mass_mₑ": 0.7, "electron_masses_by_direction_mₑ": {"in the ab plane": 0.66, "along c": 0.79}, "electron_density_of_states_mass_mₑ": 0.66, "effective_density_of_conduction_states_at_300_K_per_cm3": 1.3e+19, "conduction_bottom_at": "zone-boundary point k = (1, 0, 0)", "distance_to_the_next_conduction_band_eV": 1.99, "hole_mass_mₑ": 1.5, "hole_masses_by_direction_mₑ": {"in the ab plane": 1.6, "along c": 1.4}, "hole_density_of_states_mass_mₑ": 2.2, "effective_density_of_valence_states_at_300_K_per_cm3": 8.4e+19, "valence_top_at": "zone-boundary point k = (1, 0, 0)", "distance_to_the_next_valence_band_eV": 0.0}, "structure": {"cell": {"a": 7.982, "c": 7.302}, "sites": [["K", "4c", 0, 0.5, 0], ["Na", "2a", 0, 0, 0], ["Sb", "2b", 0, 0, 0.5], ["Se", "8i", 0.1773, 0.1773, 0.2946]], "relaxed_in": "r²SCAN+rVV10", "starting_structure": "a guess, made by putting other elements into another crystal's structure, and relaxing or resizing it with learned potentials"}, "ground_state": {"method": "r²SCAN+rVV10", "program": "dft", "energy_above_hull_meV_per_atom": 0, "magnetic_order": "none"}, "notes_on_the_results": {"notes": ["Two bands meet at the valence top, to within 5 meV."]}, "run_times": {"this_property": ["r²SCAN+rVV10 single point with band energies, 2 runs (8 atoms, 45 k-points): 16 s (bands at 30 k-points) and 25 s (bands at 80 k-points) on 4 vCPUs (AMD EPYC).", "r²SCAN+rVV10 single point with band energies, 3 runs (8 atoms, 45 k-points): from 12 s (bands at 137 k-points) to 29 s (bands at 320 k-points) on 16 vCPUs (AMD EPYC), summing to 56 s.", "BoltzTraP2, band interpolation and Boltzmann transport (8 atoms, 4 bands, 219 irreducible k-points): 4 s on 4 vCPUs (Intel Xeon).", "Together these used 18 vCPU-minutes."]}}